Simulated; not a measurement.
{"formula": "IrNb3Te6", "space_group": "P6_322", "property": "plasma frequency and Fermi velocity", "method": {"name": "r²SCAN", "program": "The DFT code and BoltzTraP2 26.3.1", "known_error": "In our tests on 28 metals, its plasma frequencies missed the measured ones by 13% in the median and were mostly too high, most of all in the magnets Fe and FeSn, at 1.7 and 2.6 times the measured."}, "notes": ["BoltzTraP2 interpolated the bands from 640 irreducible k-points. The sums over the Fermi surface are at 300 K, without spin–orbit coupling. The plasma frequency is Drude's, unscreened. All electrons are taken to have one mean free path λ, which isn't calculated. Correlations that make electrons heavier are left out."], "values": {"plasma_frequency_eV": 1.17, "rms_fermi_velocity_1e5_m_per_s": 1.71, "resistivity_times_mean_free_path_1e-16_ohm_m2": 70.9, "lowest_plasma_frequency_eV": 0.93, "highest_plasma_frequency_eV": 1.55, "resistivity_times_mean_free_path_along_best_axis_1e-16_ohm_m2": 48.6, "resistivity_times_mean_free_path_along_worst_axis_1e-16_ohm_m2": 92.0}, "structure": {"cell": {"a": 6.51, "c": 13.221}, "sites": [["Ir", "2c", "1/3", "2/3", 0.25], ["Nb", "2a", 0, 0, 0], ["Nb", "4f", "1/3", "2/3", 0.0031], ["Te", "12i", 0.009, 0.3347, 0.8653]], "relaxed_in": "r²SCAN", "starting_structure": "a guess, made by putting other elements into a known structure and scaling its cell"}, "ground_state": {"method": "r²SCAN", "program": "dft", "energy_above_hull_meV_per_atom": 137, "magnetic_order": "none"}, "notes_on_the_results": {"notes": ["The plasma frequency is 0.93 eV in the ab plane and 1.55 along c, with a root mean square of 1.17. On their own k-mesh, these sums have 0.43 states per eV and atom at the Fermi level.", "The resistivity times λ is 92.0 × 10⁻¹⁶ Ω m² in the ab plane and 48.6 along c, with a harmonic mean of 70.9."]}, "run_times": {"this_property": ["r²SCAN single point with band energies, 9 runs (20 atoms, 108 k-points): from 20 s (bands at 24 k-points) to 4.5 min (bands at 320 k-points) on 16 vCPUs (Intel Xeon), summing to 22 min.", "BoltzTraP2, band interpolation and Boltzmann transport, 5 runs (20 atoms, 7 bands): from 2 s (24 irreducible k-points) to 5 s (640 irreducible k-points) on 4 vCPUs (AMD EPYC), summing to 15 s.", "Together these used 5.9 vCPU-hours."]}}